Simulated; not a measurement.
{"subject": "Segregation of Ni to the Σ5 (210)[001] symmetric tilt boundary of Rh (fcc)", "series": ["Guests at the Σ5 (210)[001] symmetric tilt boundary of Rh (fcc), in which the guest changes", "Ni at the grain boundaries of Rh (fcc), in which the boundary changes", "Ni at the Σ5 (210)[001] symmetric tilt boundary of fcc metals, in which the host changes"], "method": "Plane-wave PAW r²SCAN, at a cutoff of 480 eV, with no spin–orbit coupling, zero-point energy or entropy. The periodic cell has 150 sites and one guest for every 0.81 nm² of the boundary, 8.5 Å from its images. Its size is fixed, and its second boundary, whose atoms are held, is 13.1 Å away. The learned potential PET-MAD proposed forms at the boundary from 24 starts. r²SCAN relaxed 7 of those forms, mostly the likeliest to be lowest. The perfect crystal, in a cell of 108 sites, was searched likewise. The starts had the guest both on sites and in holes, and an atom that it replaces goes to the perfect crystal. A guest beside a vacancy wasn't tried, and a large one may lie lower there. Relaxations ran to 0.015 eV/Å, looser than the program's default, on 5 k-points with a Gaussian smearing of 0.25 eV. Each energy is a single point on 25 k-points, at a smearing of 0.15 eV, with a search for lower electronic states, extrapolated to no smearing. In those the program solves a few k-points and interpolates to the rest, which isn't its default, and the search's trials take a coarser mesh. The other cells' meshes are about as dense. The other methods are such single points on r²SCAN's lowest structures, scaled to their own volume of Rh: PBEsol (360 eV, lengths × 0.9943) and RPBE (360 eV, lengths × 1.0142). Neighbours are an element's atoms up to 1.25 times as far as its nearest. A segregation energy is a form's energy less that of the guest's lowest form in the perfect crystal, so a negative one means that the boundary binds it. Whether the guest would dissolve or precipitate isn't tested.", "known_errors": "In our tests on 14 cases in metals, twice the area moved the lowest segregation energy by 0.04 eV on average (6% of the mean size, and at most 0.20 eV), and the change in the work of separation by 0.05 eV on average (5% of the mean size, and at most 0.39 eV). Harder searches on other potentials found a form over 0.05 eV lower, in the bulk or at the boundary, in none of 40 random cases, and on the faces in 1 of 40.", "lab_check": "This sort missed its lab check, of segregation energies in metals. Differences between guests' enthalpies in one metal were off by 0.43 eV, or 139% of their measured size. The median of three of our higher-energy boundaries stood for a polycrystal. Ours is the lowest site's energy at 0 K, while a measurement is made hot, and averages over many sites.", "clean_boundary": {"method": "r²SCAN", "crystal": "fcc", "sigma": 5, "disorientation_deg": 36.87, "energy_J_m2": 1.457, "excess_volume_A": 0.38, "work_of_separation_J_m2": 4.15, "roomiest_hole_radius_A": 2.2, "roomiest_hole_radius_in_the_bulk_A": 1.9, "repeat_in_coincidence_cells": 1, "found_by": "A search of 1,798 trials on interatomic potentials, ranked by the learned PET-MAD, varied the grains' slide, the boundary's number of atoms and its repeat, at the crystal's composition. r²SCAN relaxed the lowest candidates, and this is the lowest of those that ended soundly, or the simplest that ties with it."}, "in_the_perfect_crystal": [{"form": "in place of Rh", "r²SCAN": {"site_without_the_guest": {"neighbours": "12 Rh at a mean 2.69 Å", "Voronoi_volume_A3": 13.7}, "guest_to_neighbours_A": {"Rh": [2.67, 2.67, 2.67, 2.67, 2.67, 2.67, 2.67, 2.67, 2.67, 2.67, 2.67, 2.67]}, "guest_Voronoi_volume_A3": 13.4, "largest_move_of_the_host_A": 0.02, "guest_Bader_charge_e": 0.26, "guest_Hirshfeld_moment_muB": 0.87}, "PBEsol": {"guest_Hirshfeld_moment_muB": 0.0}, "RPBE": {"guest_Hirshfeld_moment_muB": 0.0}}], "at_the_boundary": [{"form": "in place of Rh, 1.1 Å from the plane", "such_places_per_nm2": 6.19, "r²SCAN": {"site_without_the_guest": {"neighbours": "10 Rh at a mean 2.64 Å", "Voronoi_volume_A3": 14.3}, "guest_to_neighbours_A": {"Rh": [2.33, 2.52, 2.54, 2.54, 2.59, 2.61, 2.61, 2.79, 2.79, 2.83]}, "guest_Voronoi_volume_A3": 13.7, "largest_move_of_the_host_A": 0.08, "guest_Bader_charge_e": 0.21, "guest_Hirshfeld_moment_muB": 0.76, "segregation_energy_eV": -0.19}, "PBEsol": {"guest_Hirshfeld_moment_muB": 0.0}, "RPBE": {"guest_Hirshfeld_moment_muB": 0.0}}, {"form": "in place of Rh, 1.2 Å from the plane", "such_places_per_nm2": 6.19, "r²SCAN": {"site_without_the_guest": {"neighbours": "10 Rh at a mean 2.65 Å", "Voronoi_volume_A3": 14.4}, "guest_to_neighbours_A": {"Rh": [2.33, 2.52, 2.55, 2.55, 2.6, 2.61, 2.61, 2.76, 2.84, 2.84]}, "guest_Voronoi_volume_A3": 13.8, "largest_move_of_the_host_A": 0.08, "guest_Bader_charge_e": 0.21, "guest_Hirshfeld_moment_muB": 0.77, "segregation_energy_eV": -0.18}}, {"form": "in place of Rh, 3.7 Å from the plane", "such_places_per_nm2": 6.19, "r²SCAN": {"site_without_the_guest": {"neighbours": "12 Rh at a mean 2.69 Å", "Voronoi_volume_A3": 13.7}, "guest_to_neighbours_A": {"Rh": [2.57, 2.64, 2.64, 2.64, 2.64, 2.64, 2.66, 2.67, 2.71, 2.71, 2.73, 2.73]}, "guest_Voronoi_volume_A3": 13.4, "largest_move_of_the_host_A": 0.06, "guest_Bader_charge_e": 0.25, "guest_Hirshfeld_moment_muB": 0.8, "segregation_energy_eV": -0.1}}, {"form": "in place of Rh, 3.6 Å from the plane", "such_places_per_nm2": 6.19, "r²SCAN": {"site_without_the_guest": {"neighbours": "12 Rh at a mean 2.68 Å", "Voronoi_volume_A3": 13.7}, "guest_to_neighbours_A": {"Rh": [2.56, 2.64, 2.64, 2.64, 2.64, 2.64, 2.66, 2.67, 2.7, 2.7, 2.73, 2.74]}, "guest_Voronoi_volume_A3": 13.4, "largest_move_of_the_host_A": 0.07, "guest_Bader_charge_e": 0.25, "guest_Hirshfeld_moment_muB": 0.8, "segregation_energy_eV": -0.09}}, {"form": "in place of Rh, 2.7 Å from the plane (the tightest site)", "such_places_per_nm2": 6.19, "r²SCAN": {"site_without_the_guest": {"neighbours": "12 Rh at a mean 2.69 Å", "Voronoi_volume_A3": 13.7}, "guest_to_neighbours_A": {"Rh": [2.54, 2.54, 2.64, 2.64, 2.64, 2.66, 2.69, 2.69, 2.7, 2.7, 2.7, 2.87]}, "guest_Voronoi_volume_A3": 13.3, "largest_move_of_the_host_A": 0.07, "guest_Bader_charge_e": 0.26, "guest_Hirshfeld_moment_muB": 0.82, "segregation_energy_eV": -0.07}}, {"form": "interstitial, on the plane", "such_places_per_nm2": 6.19, "r²SCAN": {"nearest_site_of_the_clean_cell_A": 2.08, "guest_to_neighbours_A": {"Rh": [2.31, 2.31, 2.43, 2.43, 2.44, 2.44, 2.52, 2.64, 2.64]}, "guest_Voronoi_volume_A3": 11.7, "largest_move_of_the_host_A": 0.24, "guest_Bader_charge_e": 0.12, "guest_Hirshfeld_moment_muB": 0.0, "segregation_energy_eV": 0.04}}, {"form": "in place of Rh, on the plane (the roomiest site)", "such_places_per_nm2": 6.19, "r²SCAN": {"site_without_the_guest": {"neighbours": "12 Rh at a mean 2.81 Å", "Voronoi_volume_A3": 16.2}, "guest_to_neighbours_A": {"Rh": [2.74, 2.74, 2.74, 2.75, 2.76, 2.78, 2.78, 2.83, 2.83, 2.83, 2.85, 2.87]}, "guest_Voronoi_volume_A3": 15.9, "largest_move_of_the_host_A": 0.02, "guest_Bader_charge_e": 0.26, "guest_Hirshfeld_moment_muB": 0.87, "segregation_energy_eV": 0.21}}], "lowest_form": {"segregation_energy_eV": {"r²SCAN": -0.19, "PBEsol": -0.25, "RPBE": -0.19}, "agreement": "The methods agree on the sign. In r²SCAN, PBEsol and RPBE the boundary binds the guest. They span 0.06 eV, or 24% of the largest."}, "cohesion": {"method": "The cell is parted at the weakest cut that was found for the clean boundary (others may be as weak) by 13 Å of vacuum, with a dipole correction, and relaxed. The change in the work of separation is the guest's energy on the faces less that in its lowest form at the boundary (Rice and Wang's measure), so a positive one strengthens it and a negative one embrittles it. This is ideal brittle parting, with no plasticity, and it matters only as far as the guest gathers there. r²SCAN relaxed 4 of the potential's forms on the faces.", "lab_check": "This sort passed its lab check, of the sign of a guest's effect on cohesion in metals. Most of those measurements are loose, and the size of the change is unchecked.", "doubts": ["Some of these results are doubtful; see the notes after them."], "with_the_guest_in_its_lowest_form_on_or_just_under_either_face": {"form": "in place of Rh, in the outermost plane of a face", "r²SCAN": {"site_without_the_guest": {"neighbours": "6 Rh at a mean 2.62 Å"}, "guest_to_neighbours_A": {"Rh": [2.46, 2.5, 2.5, 2.63, 2.63, 2.63]}, "largest_move_of_the_host_A": 0.01, "guest_Bader_charge_e": 0.24, "guest_Hirshfeld_moment_muB": 1.0, "change_in_work_function_eV": 0.0, "segregation_energy_eV": -0.41}, "PBEsol": {"guest_Hirshfeld_moment_muB": 0.0}, "RPBE": {"guest_Hirshfeld_moment_muB": 0.49}, "change_in_work_of_separation_eV_per_guest": {"r²SCAN": -0.22, "PBEsol": -0.18, "RPBE": -0.15}, "at_this_coverage": {"r²SCAN": {"J_m2": -0.04, "percent_of_the_clean_work": -1.1}}, "agreement": "The methods agree on the sign. In r²SCAN, PBEsol and RPBE it lowers the work of separation of the boundary. They span 0.07 eV, or 32% of the largest."}, "with_the_guest_left_where_that_cut_finds_it": {"form": "in place of Rh, 0.8 Å beneath the outermost plane of a face, though open to the vacuum", "r²SCAN": {"site_without_the_guest": {"neighbours": "9 Rh at a mean 2.66 Å"}, "guest_to_neighbours_A": {"Rh": [2.61, 2.61, 2.61, 2.61, 2.61, 2.61, 2.61, 2.64, 2.66]}, "largest_move_of_the_host_A": 0.06, "guest_Bader_charge_e": 0.2, "guest_Hirshfeld_moment_muB": 0.92, "change_in_work_function_eV": -0.05, "segregation_energy_eV": -0.08}, "PBEsol": {"guest_Hirshfeld_moment_muB": 0.0}, "RPBE": {"guest_Hirshfeld_moment_muB": 0.22}, "change_in_work_of_separation_eV_per_guest": {"r²SCAN": 0.1, "PBEsol": 0.21, "RPBE": 0.15}, "at_this_coverage": {"r²SCAN": {"J_m2": 0.02, "percent_of_the_clean_work": 0.5}}, "agreement": "The methods agree on the sign. In r²SCAN, PBEsol and RPBE it raises the work of this parting, which isn't the easiest. They span 0.11 eV, or 52% of the largest."}, "notes_on_the_results": {"doubts": ["In r²SCAN, on the faces, the cell without the guest is magnetic, which may be an artefact."]}}, "structure": {"about": "The lowest form at the boundary, relaxed in r²SCAN, in Å, from the guest outwards. The boundary is normal to z.", "cell": [[9.502, -4.249, 0.0], [0.0, 8.498, 0.0], [0.0, 0.0, 26.248]], "atoms": "Ni 0.00 0.00 0.00; Rh 0.00 0.04 -2.33; Rh 0.00 0.87 2.36; Rh -1.89 -0.84 1.48; Rh 1.89 -0.84 1.48; Rh 0.00 -2.52 0.59; Rh -1.89 1.70 0.58; Rh 1.89 1.70 0.58; Rh -1.88 -1.65 -1.22; Rh 1.89 -1.65 -1.22; Rh 0.00 2.56 -1.21; Rh 0.00 -1.68 3.17; Rh 0.00 3.40 1.49; Rh -3.80 -0.02 -0.04; Rh 3.80 -0.02 -0.04; Rh 0.00 -2.48 -3.03; Rh -1.90 1.77 -3.03; Rh 1.90 1.77 -3.03; Rh -1.89 -0.78 -3.93; Rh 1.89 -0.78 -3.93; Rh -1.90 0.02 4.05; Rh 1.90 0.02 4.05; Rh -1.90 2.56 3.18; Rh -3.80 0.06 -2.40; Rh 1.90 2.56 3.18; Rh 3.80 0.06 -2.40; Rh -1.90 -3.37 2.38; Rh 1.90 -3.37 2.38; Rh -3.80 0.88 2.38; Rh 3.80 0.88 2.38; Rh -3.79 -2.54 0.59; Rh 3.80 -2.54 0.59; Rh -1.90 4.23 -0.04; Rh 1.90 -4.27 -0.04; Rh -3.80 2.58 -1.22; Rh 0.00 0.94 -4.81; Rh 1.90 -4.19 -2.40; Rh 0.00 1.71 4.93; Rh -3.80 -1.68 3.18; Rh 3.80 -1.68 3.18; Rh 0.00 3.47 -3.95; Rh -1.90 4.31 -2.40; Rh -3.80 3.40 1.50; Rh -3.80 -2.48 -3.04; Rh 3.80 -2.48 -3.04; Rh 0.00 -0.85 5.72; Rh 0.00 -4.23 4.05; Rh 0.00 -1.62 -5.63; Rh -1.90 -2.54 4.93; Rh 1.90 -2.54 4.93; Rh -1.90 -3.30 -4.84; Rh 1.90 -3.30 -4.84; Rh -3.80 0.95 -4.84; Rh 3.80 0.95 -4.84; Rh -3.80 1.71 4.93; Rh 3.81 1.71 4.93; Rh -3.80 3.47 -3.95; Rh -1.90 2.63 -5.63; Rh 1.90 2.63 -5.63; Rh 3.80 -5.09 1.50; Rh -1.90 0.08 -6.50; Rh 1.90 0.08 -6.50; Rh -1.90 3.40 5.72; Rh -3.80 -0.85 5.72; Rh 3.80 -0.85 5.72; Rh -1.90 0.85 6.60; Rh 1.90 0.85 6.60; Rh -3.79 -1.62 -5.63; Rh 3.80 -1.62 -5.63; Rh 3.80 -4.23 4.05; Rh -3.80 4.27 4.05; Rh 3.81 -5.92 -1.22; Rh 0.00 -3.40 6.60; Rh 3.80 -5.03 -3.95; Rh 0.00 1.77 -7.38; Rh 0.00 -4.17 -6.51; Rh 0.00 2.55 7.47; Rh 1.90 -5.10 5.72; Rh -1.90 -1.70 7.47; Rh 1.90 -1.70 7.47; Rh -1.90 -2.47 -7.39; Rh 1.90 -2.47 -7.39; Rh 0.00 -0.78 -8.17; Rh 0.00 -0.02 8.27; Rh 3.80 -3.40 6.61; Rh -3.80 1.78 -7.39; Rh 3.80 1.78 -7.39; Rh 3.80 -4.17 -6.51; Rh -3.80 4.33 -6.51; Rh -3.80 2.55 7.47; Rh -3.80 -0.78 -8.17; Rh 3.80 -0.78 -8.17; Rh -1.90 3.46 -8.17; Rh -3.80 -0.01 8.27; Rh 3.80 -0.01 8.27; Rh -3.80 5.10 6.61; Rh -1.90 0.91 -9.05; Rh 1.90 0.91 -9.05; Rh -1.90 4.23 8.27; Rh 1.90 -4.26 8.27; Rh 0.00 -2.54 9.16; Rh -1.90 1.71 9.16; Rh 1.90 1.71 9.16; Rh 0.00 -3.34 -9.06; Rh 1.90 -5.03 -8.17; Rh -3.80 -2.54 9.16; Rh 3.80 -2.54 9.16; Rh -1.90 -1.64 -9.93; Rh 1.90 -1.64 -9.93; Rh 0.00 2.61 -9.92; Rh 3.80 -5.95 7.47; Rh -1.90 -0.84 10.07; Rh 1.90 -0.84 10.07; Rh 3.80 -3.34 -9.06; Rh 0.00 3.41 10.07; Rh 0.00 0.05 -10.73; Rh 0.00 0.88 10.72; Rh -3.80 2.61 -9.93; Rh -3.80 5.16 -9.06; Rh -3.80 3.41 10.07; Rh -3.80 0.05 -10.73; Rh 3.80 0.05 -10.73; Rh -1.90 -3.37 10.72; Rh 1.90 -3.37 10.72; Rh -3.80 0.88 10.72; Rh 3.80 0.88 10.72; Rh 1.90 -4.20 -10.73; Rh -1.90 4.30 -10.73; Rh 0.00 -2.48 -11.61; Rh -1.90 1.77 -11.61; Rh 1.90 1.77 -11.61; Rh 3.80 -5.09 10.07; Rh 0.00 -1.64 11.90; Rh 3.80 -5.88 -9.93; Rh -1.90 2.61 11.90; Rh 1.90 2.60 11.90; Rh -3.80 -2.48 -11.61; Rh 3.80 -2.48 -11.61; Rh -3.80 -1.64 11.90; Rh 3.80 -1.64 11.90; Rh -1.90 -0.78 -12.52; Rh 1.90 -0.78 -12.52; Rh 0.00 3.47 -12.52; Rh 0.00 0.95 13.08; Rh -3.80 3.47 -12.52; Rh -1.90 -3.30 13.08; Rh 1.90 -3.30 13.08; Rh -3.80 0.95 13.08; Rh 3.80 0.95 13.08; Rh 3.80 -5.03 -12.52"}, "run_times": ["relaxations with the learned potential PET-MAD, which propose the guest's sites, 3 runs (108 to 150 atoms): 102 to 155 s each on 16 vCPUs (AMD EPYC).", "r²SCAN relaxation, 3 runs (108 to 109 atoms): 153 to 916 s each on 8 vCPUs (AMD EPYC).", "r²SCAN single point, with a search for lower electronic states, in the DFT code, 10 runs (108 to 151 atoms): 36 to 333 s each on one H200.", "r²SCAN single point, with a search for lower electronic states, in the DFT code (108 atoms): 611 s on 16 vCPUs (AMD EPYC).", "PBEsol stresses of the perfect crystal, for its lattice, in the DFT code (1 atoms): 6 s on 16 vCPUs (AMD EPYC).", "PBEsol single point, with a search for lower electronic states, in the DFT code, 5 runs (108 to 150 atoms): 27 to 47 s each on one H200.", "PBEsol single point, with a search for lower electronic states, in the DFT code (108 atoms): 264 s on 8 vCPUs (AMD EPYC).", "RPBE stresses of the perfect crystal, for its lattice, in the DFT code (1 atoms): 5 s on 16 vCPUs (AMD EPYC).", "RPBE single point, with a search for lower electronic states, in the DFT code, 5 runs (108 to 150 atoms): 26 to 59 s each on one H200.", "RPBE single point, with a search for lower electronic states, in the DFT code (108 atoms): 424 s on 8 vCPUs (AMD EPYC).", "r²SCAN relaxation, 2 runs (150 atoms): 176 to 1,135 s each on 16 vCPUs (AMD EPYC).", "r²SCAN relaxation, 10 runs (150 to 151 atoms): 11 to 36 s each on one H200.", "r²SCAN relaxation, 3 runs (150 atoms): 26 to 40 s each on one H100.", "r²SCAN single point, with a search for lower electronic states, in the DFT code, 3 runs (150 to 151 atoms): 50 to 60 s each on one H100.", "PBEsol single point, with a search for lower electronic states, in the DFT code (150 atoms): 29 s on one H100.", "RPBE single point, with a search for lower electronic states, in the DFT code (150 atoms): 34 s on one H100."]}